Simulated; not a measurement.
{"material": "F-43m GaN(110) on Pbcn CaB₂O₄(101)", "family": "junctions of semiconductors and insulators", "design": {"substrate": "CaB2O4", "film": "GaN F-43m", "fit": 1}, "method": "One abrupt interface between two stoichiometric slabs in vacuum, at 0 K, with the film strained to the substrate. Indices are on the axes of each space group's standard setting. Each crystal was relaxed beforehand in r²SCAN+rVV10 in VASP. The learned potential PET-MAD ranked its faces and endings, and with D3 chose the arrangement, and but for magnetic metals and some other magnets set the film's thinning and inner displacements and each slab's far face, which DFT holds as they are. r²SCAN+rVV10 in our DFT code (PAW, 480 eV, dipole correction) relaxed up to 6 Å on each side of the interface, and the same atoms of each slab alone, for up to three pairs of endings. The values are those of the pair with the highest work of separation less the cost of its two cuts, which is the potential's less what the bare slabs gain in DFT. Band edges are those of the unstrained bulk crystals in HSE06, plus any spin–orbit shift from r²SCAN in VASP, lined up by the atoms' potentials in each slab's middle, and followed to the interface along any field there.", "check_against_measurements": {"summary": "The valence offsets were compared with published measurements on 103 pairs, whatever face was measured, and the conduction offsets on 40, many of them derived from measured gaps. They were 0.91 and 0.93 eV off (root mean square). Half of the valence offsets were within 0.38 eV, but 19 missed by over 1 eV, and the worst by 3.9 eV. Sorted afterwards, those with a face that is said to be made neutral by a partly filled plane, or with a warning of a field, did no better than predicting no change, and those with a gap of over 6 eV were about 1.2 eV off. The work and the dipole are unchecked. About a fifth of the library was added after this comparison: most of its magnets, ordered alloys and semimetals, every crystal of over 24 atoms, and those with Pr, Nd or a noble gas.", "properties": {"valence offset": {"bar": "missed, with a mean error in a change of 0.92 eV, against a bar of 0.35 and 1.76 for predicting no change", "least_change_taken_as_resolved": "0.95 eV"}, "conduction offset": {"bar": "missed, with a mean error in a change of 0.70 eV, against a bar of 0.35 and 1.42 for predicting no change", "least_change_taken_as_resolved": "0.95 eV"}}}, "known_limit": "Our DFT code often warns that a k-mesh, which is shifted off Γ, lacks the crystal's symmetry. For 107 bulk crystals with that warning, the HSE06 gaps were within 0.1 eV of VASP's. Its effect on the slabs is untested.", "warnings": ["Only those faces of CaB₂O₄ that have small cells were tried, so it may have one of lower energy.", "Nothing tests how far the two crystals would react in time, or whether this interface could be grown. Other faces, endings or oxygen contents can give very different values."], "caution": "Some of these results are doubtful; see the notes after them.", "substrate": {"formula": "CaB2O4", "space_group": "Pbcn", "lattice_lengths_A": [11.622, 4.276, 6.104], "face": "(101)", "cells_in_the_ending": 1, "outer_planes_before_relaxing": "O, BO at 0.4 Å, BO₂ at 0.9 Å, Ca₂ at 1.4 Å (the cut goes through a plane of BO₂, and leaves it partly filled, with BO)", "on_the_relaxed_bare_face": "each element's outermost atom lies at a depth of 0.0 Å for O, 0.3 Å for B and 1.4 Å for Ca", "hse06_gap_eV": 7.22, "r2scan_rvv10_gap_without_spin_orbit_coupling_eV": 5.96, "spin_orbit_coupling_included": false, "bare_ionisation_energy_eV": 8.22, "bare_electron_affinity_eV": 1.0}, "film": {"formula": "GaN", "space_group": "F-43m", "lattice_lengths_A": [4.497, 4.497, 4.497], "face": "(110)", "cells_in_the_ending": 1, "outer_planes_before_relaxing": "GaN, GaN at 1.6 Å", "on_the_relaxed_bare_face": "each element's outermost atom lies at a depth of 0.0 Å for N and 0.2 Å for Ga", "note": "The lattice lengths are the unstrained crystal's, and the bare levels the strained film's.", "hse06_gap_eV": 3.0, "r2scan_rvv10_gap_without_spin_orbit_coupling_eV": 2.14, "spin_orbit_coupling_included": true, "bare_ionisation_energy_eV": 6.59, "bare_electron_affinity_eV": 3.58}, "fit": "4 cells of GaN(110) on 1 of CaB₂O₄(101), with [001] along [010], in 56.1 Å² and 194 atoms; the film is strained by +3.2% and −4.9% in the plane and +1.7% along its normal", "values": {"valence_offset_eV": 2.26, "conduction_offset_eV": -1.95, "work_of_separation_J_per_m2": 1.56, "shortest_distance_across_A": 1.54, "interface_dipole_eV": 0.63, "alignment": "straddling (type I), with the lower conduction edge in GaN and the higher valence edge in GaN"}, "standard_errors": {}, "definitions": {"valence_offset_eV": "The film's valence edge less the substrate's.", "conduction_offset_eV": "The film's conduction edge less the substrate's.", "work_of_separation_J_per_m2": "The energy to part the interface into two relaxed slabs, with the film still strained.", "shortest_distance_across_A": "The shortest distance between an atom of the substrate and one of the film.", "interface_dipole_eV": "How far joining raises the film's levels against the substrate's, from where a common vacuum level puts them."}, "search": ["the learned potential PET-MAD, with D3's dispersion, relaxed 32 placings, and has a work of separation of 1.56 J/m² for this one", "CaB₂O₄ ends, before relaxing and in one cell of its face, in O, BO at 0.4 Å, BO₂ at 0.9 Å, Ca₂ at 1.4 Å (the cut goes through a plane of BO₂, and leaves it partly filled, with BO)", "GaN ends, before relaxing and in one cell of its face, in GaN, GaN at 1.6 Å"], "other_endings": [], "bonding": "shortest distance across 1.54 Å (N–B, the film's atom first); contacts within 1.17 times their covalent radii and 0.7 Å of both atoms' shortest: N–B 1.8 per nm² at 1.54 Å, Ga–O 5.3 per nm² at 1.94–1.97 Å, N–Ca 3.6 per nm² at 2.50–2.57 Å", "structure": {"cell_A": [[4.276, 0.0, 0.0], [0.0, 13.127, 0.0], [0.0, 0.0, 51.2]], "symbols": "O O B O O B Ca Ca B O O B O O O O B O O B Ca Ca B O O B O O O O B O O B Ca Ca B O O B O O O O B O O B Ca Ca B O O B O O O O B O O B Ca Ca B O O B O O O O B O O B Ca Ca B O O B O O O O B O O B Ca Ca B O O B O O Ga N Ga N Ga N Ga N Ga N Ga N Ga N Ga N Ga N Ga N Ga N Ga N Ga N Ga N Ga N Ga N Ga N Ga N Ga N Ga N Ga N Ga N Ga N Ga N Ga N Ga N Ga N Ga N Ga N Ga N Ga N Ga N Ga N Ga N Ga N Ga N Ga N Ga N Ga N Ga N Ga N Ga N Ga N Ga N Ga N Ga N Ga N Ga N", "substrate_atoms": 98, "positions_from_the_learned_potential_A": [[1.17, 4.68, 7.0], [3.66, 6.22, 6.7], [0.72, 5.92, 6.92], [1.52, 7.07, 7.13], [3.32, 10.49, 7.77], [2.88, 7.03, 7.46], [0.98, 9.24, 8.08], [1.18, 2.99, 8.27], [2.9, 11.54, 8.42], [3.29, 7.84, 8.46], [1.51, 11.69, 8.63], [0.76, 12.79, 8.94], [3.65, 12.58, 9.01], [3.22, 3.16, 9.3], [1.2, 0.9, 9.22], [0.71, 4.46, 10.0], [3.61, 4.31, 9.87], [2.85, 5.35, 10.34], [0.98, 9.19, 10.37], [1.47, 5.5, 10.51], [3.3, 7.85, 10.72], [3.1, 1.23, 10.69], [1.42, 10.18, 11.12], [1.03, 6.56, 11.15], [2.8, 10.27, 11.34], [3.56, 11.36, 11.74], [0.66, 11.15, 11.78], [1.15, 1.69, 12.01], [3.12, 12.55, 12.11], [3.61, 3.09, 12.41], [0.72, 2.87, 12.45], [1.47, 3.96, 12.87], [3.29, 7.72, 13.06], [2.85, 4.06, 13.07], [0.98, 6.39, 13.44], [1.16, 12.95, 13.44], [2.85, 8.72, 13.81], [3.29, 5.05, 13.82], [1.47, 8.81, 14.01], [0.72, 9.9, 14.44], [3.61, 9.68, 14.47], [3.13, 0.26, 14.75], [1.15, 11.09, 14.83], [0.67, 1.67, 15.12], [3.56, 1.45, 15.15], [2.81, 2.54, 15.57], [0.99, 6.3, 15.76], [1.42, 2.64, 15.77], [3.3, 4.97, 16.14], [3.11, 11.53, 16.14], [1.42, 7.3, 16.51], [0.99, 3.64, 16.52], [2.81, 7.39, 16.71], [3.56, 8.48, 17.14], [0.67, 8.27, 17.17], [1.15, 11.97, 17.46], [3.13, 9.67, 17.53], [3.61, 0.25, 17.82], [0.72, 0.03, 17.85], [1.47, 1.12, 18.28], [3.29, 4.88, 18.46], [2.85, 1.22, 18.47], [0.98, 3.55, 18.85], [1.16, 10.11, 18.85], [2.85, 5.88, 19.22], [3.29, 2.22, 19.23], [1.47, 5.97, 19.42], [0.72, 7.06, 19.84], [3.61, 6.85, 19.87], [3.04, 10.48, 20.25], [1.14, 8.23, 20.32], [0.58, 11.91, 20.47], [3.48, 11.7, 20.55], [2.71, 12.8, 20.91], [1.07, 3.37, 21.17], [1.33, 12.86, 21.16], [3.29, 2.06, 21.47], [3.13, 8.64, 21.6], [1.51, 4.43, 21.84], [0.87, 0.67, 21.96], [2.9, 4.58, 21.96], [3.65, 5.61, 22.49], [0.76, 5.45, 22.4], [1.43, 9.02, 23.22], [3.24, 6.74, 23.07], [3.9, 10.5, 23.27], [1.0, 10.25, 23.43], [1.77, 11.38, 23.71], [3.04, 1.76, 23.67], [3.13, 11.36, 24.01], [0.92, 0.71, 24.29], [1.2, 6.94, 24.22], [2.97, 2.81, 24.48], [3.63, 12.2, 24.94], [1.85, 3.64, 24.46], [0.94, 4.01, 25.56], [4.03, 2.84, 25.46], [0.16, 5.2, 25.41], [0.63, 0.66, 44.28], [4.07, 2.3, 44.5], [2.96, 12.15, 42.9], [1.93, 0.66, 42.86], [0.83, 0.66, 41.23], [4.05, 12.15, 41.25], [2.98, 12.15, 39.64], [1.92, 0.66, 39.64], [0.84, 0.66, 38.02], [4.06, 12.15, 38.02], [2.98, 2.3, 36.4], [1.92, 0.66, 36.4], [0.84, 0.66, 34.79], [4.06, 2.3, 34.79], [2.98, 12.15, 33.17], [1.92, 0.66, 33.17], [0.84, 0.65, 31.56], [4.05, 12.14, 31.55], [2.98, 12.14, 29.91], [1.91, 0.65, 29.95], [0.83, 0.66, 28.29], [4.05, 12.16, 28.28], [2.85, 12.16, 26.7], [1.89, 0.71, 26.68], [0.63, 3.94, 44.28], [4.07, 5.59, 44.5], [2.96, 2.3, 42.9], [1.93, 3.95, 42.86], [0.83, 3.95, 41.23], [4.05, 2.3, 41.25], [2.98, 2.3, 39.64], [1.92, 3.95, 39.64], [0.84, 3.94, 38.02], [4.06, 2.3, 38.02], [2.98, 5.59, 36.4], [1.92, 3.95, 36.4], [0.84, 3.94, 34.79], [4.06, 5.59, 34.79], [2.98, 2.3, 33.17], [1.92, 3.95, 33.17], [0.83, 3.95, 31.58], [4.07, 2.3, 31.59], [2.96, 2.28, 30.01], [1.93, 3.95, 30.0], [0.81, 3.96, 28.45], [4.06, 2.32, 28.43], [2.87, 2.3, 26.96], [1.81, 3.95, 26.83], [0.63, 7.23, 44.28], [4.07, 8.87, 44.5], [2.96, 5.59, 42.9], [1.93, 7.23, 42.86], [0.83, 7.23, 41.23], [4.05, 5.59, 41.25], [2.98, 5.59, 39.64], [1.92, 7.23, 39.64], [0.84, 7.23, 38.02], [4.06, 5.59, 38.02], [2.98, 8.87, 36.4], [1.92, 7.23, 36.4], [0.84, 7.23, 34.79], [4.06, 8.87, 34.79], [2.98, 5.59, 33.17], [1.92, 7.23, 33.17], [0.85, 7.24, 31.55], [4.06, 5.59, 31.57], [2.98, 5.61, 29.97], [1.92, 7.23, 29.92], [0.88, 7.19, 28.24], [4.06, 5.59, 28.37], [3.04, 5.53, 26.72], [2.03, 7.19, 26.59], [0.63, 10.51, 44.28], [4.07, 12.15, 44.5], [2.96, 8.87, 42.9], [1.93, 10.51, 42.86], [0.83, 10.51, 41.23], [4.05, 8.87, 41.25], [2.98, 8.87, 39.64], [1.92, 10.51, 39.64], [0.84, 10.51, 38.02], [4.06, 8.87, 38.02], [2.98, 12.15, 36.4], [1.92, 10.51, 36.4], [0.84, 10.51, 34.79], [4.06, 12.15, 34.79], [2.98, 8.87, 33.17], [1.92, 10.51, 33.17], [0.85, 10.51, 31.54], [4.06, 8.87, 31.56], [2.99, 8.87, 29.94], [1.92, 10.5, 29.93], [0.83, 10.52, 28.27], [4.11, 8.83, 28.31], [2.8, 8.88, 26.92], [1.93, 10.49, 26.71]], "relaxed_positions_A": [[1.17, 4.68, 7.0], [3.66, 6.22, 6.7], [0.72, 5.92, 6.92], [1.52, 7.07, 7.13], [3.32, 10.49, 7.77], [2.88, 7.03, 7.46], [0.98, 9.24, 8.08], [1.18, 2.99, 8.27], [2.9, 11.54, 8.42], [3.29, 7.84, 8.46], [1.51, 11.69, 8.63], [0.76, 12.79, 8.94], [3.65, 12.58, 9.01], [3.22, 3.16, 9.3], [1.2, 0.9, 9.22], [0.71, 4.46, 10.0], [3.61, 4.31, 9.87], [2.85, 5.35, 10.34], [0.98, 9.19, 10.37], [1.47, 5.5, 10.51], [3.3, 7.85, 10.72], [3.1, 1.23, 10.69], [1.42, 10.18, 11.12], [1.03, 6.56, 11.15], [2.8, 10.27, 11.34], [3.56, 11.36, 11.74], [0.66, 11.15, 11.78], [1.15, 1.69, 12.01], [3.12, 12.55, 12.11], [3.61, 3.09, 12.41], [0.72, 2.87, 12.45], [1.47, 3.96, 12.87], [3.29, 7.72, 13.06], [2.85, 4.06, 13.07], [0.98, 6.39, 13.44], [1.16, 12.95, 13.44], [2.85, 8.72, 13.81], [3.29, 5.05, 13.82], [1.47, 8.81, 14.01], [0.72, 9.9, 14.44], [3.61, 9.68, 14.47], [3.13, 0.26, 14.75], [1.15, 11.09, 14.83], [0.67, 1.67, 15.12], [3.56, 1.45, 15.15], [2.81, 2.54, 15.57], [0.99, 6.3, 15.76], [1.42, 2.64, 15.77], [3.3, 4.97, 16.14], [3.11, 11.53, 16.14], [1.42, 7.3, 16.51], [0.99, 3.64, 16.52], [2.81, 7.39, 16.71], [3.56, 8.48, 17.14], [0.67, 8.27, 17.17], [1.15, 11.97, 17.46], [3.13, 9.67, 17.53], [3.61, 0.25, 17.82], [0.72, 0.03, 17.85], [1.47, 1.12, 18.28], [3.29, 4.88, 18.46], [2.85, 1.22, 18.47], [0.98, 3.55, 18.85], [1.16, 10.11, 18.85], [2.85, 5.88, 19.22], [3.29, 2.22, 19.23], [1.47, 5.97, 19.42], [0.72, 7.06, 19.84], [3.61, 6.85, 19.87], [3.04, 10.49, 20.23], [1.14, 8.23, 20.31], [0.59, 11.91, 20.46], [3.48, 11.7, 20.55], [2.72, 12.8, 20.91], [1.06, 3.38, 21.17], [1.34, 12.86, 21.16], [3.29, 2.07, 21.47], [3.13, 8.65, 21.61], [1.5, 4.43, 21.85], [0.87, 0.68, 21.95], [2.9, 4.59, 21.96], [3.64, 5.62, 22.49], [0.75, 5.47, 22.4], [1.42, 9.03, 23.2], [3.22, 6.75, 23.07], [3.89, 10.52, 23.23], [0.99, 10.27, 23.4], [1.76, 11.4, 23.68], [3.05, 1.76, 23.67], [3.12, 11.38, 23.99], [0.91, 0.73, 24.29], [1.19, 6.96, 24.24], [2.98, 2.82, 24.47], [3.62, 12.2, 24.92], [1.85, 3.64, 24.44], [0.94, 4.02, 25.56], [4.03, 2.84, 25.46], [0.15, 5.2, 25.39], [0.63, 0.66, 44.28], [4.07, 2.3, 44.49], [2.97, 12.15, 42.9], [1.93, 0.66, 42.86], [0.83, 0.66, 41.23], [4.05, 12.15, 41.25], [2.98, 12.15, 39.63], [1.92, 0.66, 39.63], [0.84, 0.66, 38.02], [4.06, 12.15, 38.02], [2.98, 2.3, 36.4], [1.92, 0.66, 36.4], [0.84, 0.66, 34.78], [4.06, 2.3, 34.78], [2.98, 12.15, 33.17], [1.92, 0.66, 33.17], [0.84, 0.64, 31.55], [4.05, 12.14, 31.54], [2.98, 12.14, 29.91], [1.91, 0.65, 29.94], [0.83, 0.66, 28.28], [4.05, 12.15, 28.26], [2.84, 12.16, 26.7], [1.89, 0.71, 26.67], [0.63, 3.94, 44.28], [4.07, 5.58, 44.49], [2.97, 2.3, 42.9], [1.93, 3.94, 42.86], [0.83, 3.94, 41.23], [4.05, 2.3, 41.25], [2.98, 2.3, 39.63], [1.92, 3.94, 39.63], [0.84, 3.94, 38.02], [4.06, 2.3, 38.02], [2.98, 5.58, 36.4], [1.92, 3.94, 36.4], [0.84, 3.94, 34.78], [4.06, 5.58, 34.78], [2.98, 2.3, 33.17], [1.92, 3.94, 33.17], [0.83, 3.95, 31.58], [4.07, 2.3, 31.58], [2.96, 2.28, 30.01], [1.94, 3.95, 29.99], [0.8, 3.96, 28.44], [4.06, 2.31, 28.43], [2.86, 2.31, 26.96], [1.81, 3.95, 26.82], [0.63, 7.22, 44.28], [4.07, 8.86, 44.49], [2.97, 5.58, 42.9], [1.93, 7.22, 42.86], [0.83, 7.22, 41.23], [4.05, 5.58, 41.25], [2.98, 5.58, 39.63], [1.92, 7.22, 39.63], [0.84, 7.22, 38.02], [4.06, 5.58, 38.02], [2.98, 8.86, 36.4], [1.92, 7.22, 36.4], [0.84, 7.22, 34.78], [4.06, 8.86, 34.78], [2.98, 5.58, 33.17], [1.92, 7.22, 33.17], [0.85, 7.23, 31.54], [4.07, 5.59, 31.56], [2.98, 5.61, 29.97], [1.92, 7.23, 29.92], [0.89, 7.19, 28.24], [4.06, 5.59, 28.36], [3.04, 5.53, 26.72], [2.03, 7.19, 26.58], [0.63, 10.51, 44.28], [4.07, 12.15, 44.49], [2.97, 8.87, 42.9], [1.93, 10.51, 42.86], [0.83, 10.51, 41.23], [4.05, 8.86, 41.25], [2.98, 8.86, 39.63], [1.92, 10.51, 39.63], [0.84, 10.51, 38.02], [4.06, 8.86, 38.02], [2.98, 12.15, 36.4], [1.92, 10.51, 36.4], [0.84, 10.51, 34.78], [4.06, 12.15, 34.78], [2.98, 8.86, 33.17], [1.92, 10.51, 33.17], [0.85, 10.51, 31.54], [4.06, 8.87, 31.55], [2.99, 8.87, 29.94], [1.92, 10.5, 29.92], [0.84, 10.52, 28.26], [4.11, 8.84, 28.31], [2.8, 8.88, 26.91], [1.92, 10.49, 26.68]], "largest_force_eV_per_A": 0.07}, "notes_on_the_results": {"warnings": ["CaB₂O₄'s bare levels, and so the dipole, are those of its partly filled plane, and may be far from a real surface's. So may the line-up, where the crystals hardly bond.", "The joined cell has rearranged, moving an atom of O in CaB₂O₄ by 1.3 Å, and another search could end elsewhere."]}, "run_times": ["structure search with the learned potential PET-MAD and D3 (194 atoms): 732 s on 16 vCPUs (AMD EPYC).", "r²SCAN+rVV10 potentials and edges of a bulk crystal in our DFT code, 2 runs (2 to 28 atoms): 6 to 9 s each on 16 vCPUs (AMD EPYC).", "HSE06 band edges of a bulk crystal in our DFT code (28 atoms): 10 s on 60 vCPUs (AMD EPYC).", "HSE06 band edges of a bulk crystal in our DFT code (2 atoms): 4 s on 16 vCPUs (AMD EPYC).", "r²SCAN+rVV10 relaxation of a slab in our DFT code, 3 runs (96 to 194 atoms): 65 to 474 s each on 16 vCPUs (AMD EPYC, Intel Xeon).", "r²SCAN+rVV10 single point of a slab in our DFT code, 3 runs (96 to 194 atoms): 36 to 255 s each on 16 vCPUs (AMD EPYC, Intel Xeon)."]}